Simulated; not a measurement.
{"formula": "Sr2TiS8O28", "space_group": "P2_1/c", "property": "Bader charges", "method": {"name": "r²SCAN, with Bader's analysis of the density", "program": "our DFT code", "known_error": "In our tests on over 100 crystals, our DFT code's and VASP's mean charges of an element differed by 0.01 e in the median, and by about 0.3 e at most, in perchlorates, where our DFT code's match a calculation with all the electrons."}, "notes": ["Sites are numbered by element in the order of the structure's list, and are given only where an element's atoms differ by 0.05 e or more.", "A Bader charge is not an oxidation state: in a salt it's usually smaller, and in an alloy it also counts how the atoms share the space.", "Our own script averages the atoms' charges, and gives any maximum of the density on a bond between two like atoms of a non-metal or metalloid to those atoms.", "The remaining notes are on the crystal's structure and ground state.", "The gap in r²SCAN is typically 20 to 30% too narrow, by our tests."], "structure": {"cell": {"a": 6.975, "b": 13.24, "c": 13.461, "beta": 113.69}, "sites": [["Sr", "4e", 0.354, 0.135, 0.6572], ["Ti", "2a", 0, 0, 0], ["S", "4e", 0.1129, 0.7264, 0.5909], ["S", "4e", 0.1857, 0.5267, 0.8951], ["S", "4e", 0.2775, 0.0864, 0.2357], ["S", "4e", 0.2919, 0.1535, 0.9383], ["O", "4e", 0.0234, 0.6925, 0.0168], ["O", "4e", 0.0367, 0.0409, 0.66], ["O", "4e", 0.0592, 0.193, 0.86], ["O", "4e", 0.0994, 0.0268, 0.1537], ["O", "4e", 0.1295, 0.6328, 0.5316], ["O", "4e", 0.2265, 0.0841, 0.339], ["O", "4e", 0.2607, 0.1909, 0.2058], ["O", "4e", 0.2467, 0.0617, 0.9916], ["O", "4e", 0.2616, 0.0046, 0.5063], ["O", "4e", 0.31, 0.6009, 0.8695], ["O", "4e", 0.2973, 0.7428, 0.6862], ["O", "4e", 0.3801, 0.126, 0.8634], ["O", "4e", 0.3933, 0.2298, 0.0169], ["O", "4e", 0.4726, 0.0368, 0.2568]], "relaxed_in": "r²SCAN", "starting_structure": "a guess, made by putting other elements into another crystal's structure, and relaxing or resizing it with learned potentials"}, "values": {"mean_charges_e": {"Sr": 1.78, "Ti": 2.43, "S": 4.0, "O": -1.36}, "charges_of_unlike_sites_e": {"S1": 3.98, "S2": 3.95, "S3": 4.06, "S4": 4.0, "O1": -1.37, "O2": -1.39, "O3": -1.27, "O4": -1.34, "O5": -1.33, "O6": -1.27, "O7": -1.4, "O8": -1.33, "O9": -1.39, "O10": -1.4, "O11": -1.36, "O12": -1.37, "O13": -1.38, "O14": -1.38}, "mean_basin_volumes_Å3": {"Sr": 17.0, "Ti": 6.8, "S": 3.8, "O": 16.2}}, "ground_state": {"method": "r²SCAN", "program": "our DFT code", "energy_above_hull_meV_per_atom": 0, "magnetic_order": "none"}, "notes_on_the_results": {"notes": ["The basins leave out 8% of the cell, where the density is under 0.001 electrons per bohr³."]}, "run_times": {"this_property": ["Our DFT code, r²SCAN single point with Bader charges (78 atoms, 45 k-points): 74 s on 16 vCPUs (AMD EPYC)."]}}